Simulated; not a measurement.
{"series": "Pairs of N on a site of O with a defect on a site of O in rutile GeO2, at the charge 0", "what_changes": "the partner", "about": "These values are gathered from the members' own records, and the series may have further members that aren't given here. A pair of members is compared in the methods that have both. The methods disagree on it if two put it in opposite orders, each by more than any stated margin, and it's otherwise too close to tell if one is within that margin. Signs are counted likewise. A percentage is null where the mean size is within the margin. Agreement between methods doesn't show that they're right.", "quantities": [{"quantity": "the relaxation volume, in Å³", "methods_and_checks": ["Plane-wave PAW DFT, from supercells' stresses, with each method on its own lattice. Against measurements, and as a share of their mean size, HSE06 missed the volumes of 12 dopants in Si, Ge, GaAs and diamond by 20% on average, the pressure shifts of 16 levels in Si, Ge, GaAs and InP by 19%, and the traceless dipoles of 6 defects in Si and diamond by 26%, with every clear sign right. Most of those levels' shifts are largely the band's own. No other host was checked, and so no oxide or nitride."], "members": [{"member": "F on a site of O", "HSE06": 3.7, "DD-r²SCAN": 3.4, "r²SCAN": 3.6}, {"member": "N on a site of O", "HSE06": 4.3, "DD-r²SCAN": 4.3, "r²SCAN": 4.2}], "agreement": {"margin": 0.7, "all methods": {"on_each_member's_sign": {"agree": 2, "disagree": 0}, "on_each_pair's_order": {"agree": 0, "disagree": 0, "too_close_to_tell": 1}}, "DD-r²SCAN against HSE06": {"on_each_member's_sign": {"agree": 2, "disagree": 0}, "on_each_pair's_order": {"agree": 0, "disagree": 0, "too_close_to_tell": 1}, "mean_difference": -0.15, "mean_absolute_difference_as_percent_of_the_mean_size": 3.8, "mean_absolute_difference_in_changes_between_members_as_percent_of_their_mean_size": null}, "r²SCAN against HSE06": {"on_each_member's_sign": {"agree": 2, "disagree": 0}, "on_each_pair's_order": {"agree": 0, "disagree": 0, "too_close_to_tell": 1}, "mean_difference": -0.1, "mean_absolute_difference_as_percent_of_the_mean_size": 2.5, "mean_absolute_difference_in_changes_between_members_as_percent_of_their_mean_size": null}}}]}